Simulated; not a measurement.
{"title": "Diffusion of O through Ru, as an interstitial", "series": ["Light impurities in Ru, between the sites", "O in elemental metals, between the sites"], "method": "Plane-wave PAW DFT in VASP 6.6.1, in a neutral periodic cell of the ideal crystal, of fixed size, with no spin–orbit coupling. The supercells have no spin, though PBEsol tested the guest's main structures for a moment. The learned potentials PET-OMat-S 1.0 and PET-MAD-S 1.6 proposed structures and shaped the optimiser's steps, and give none of the values. r²SCAN relaxed them with quicker settings: a coarse 3×3×2 k-mesh, a smearing of 0.2 eV, a cutoff of 400 eV, and softer PAW datasets, some with fewer semicore shells. Those also gave the guest's force constants, by central differences with the host held still. Its final energies are single points at 500 eV, with the recommended or harder datasets, on a 6×6×5 mesh in the coarse mesh's density (Harris's energy), extrapolated from a smearing of 0.1 eV to none. For those each structure was given any symmetry that it had within 0.1 Å, and stretched to those datasets' lattice, which was relaxed at 800 eV. r²SCAN+rVV10, PBEsol and RPBE gave single points at those structures on the coarse mesh, stretched to each one's own lattice (for r²SCAN+rVV10 only to first order, by the pressure), and take r²SCAN's correction for the mesh and its force constants. Each relaxed its own gases and elements.", "search": "Between them the potentials found 6 forms and tried 83 paths. r²SCAN's runs on those that could matter numbered 6 for single points, 1 for relaxations and 2 for searches for saddles. Each new saddle that converged was followed down to its ends. Twenty random cases were searched again, harder and from another seed but with the same potentials. They gave no path that was over 0.02 eV (1%) lower. The guest may push out a host atom that stays near, but the crystal has no other defect. In a real film, grain boundaries are often much faster than the lattice.", "definitions": "A migration barrier is the highest saddle of the lowest path found on which the guest can travel without end in those directions, over its lowest form. Directions are on the conventional cell's three axes. The diffusivity is a lone interstitial's, from harmonic transition-state theory for each hop found, summed over the crystal's network of them. It counts only the guest's own vibrations, and leaves out the host's, tunnelling, recrossing, expansion, melting and changes of phase. The theory fails where a barrier is under a few kT, and an error of 0.1 eV is 0.75 decades at 400 °C. The activation energy and D₀ are those of the tangent to ln D against 1/kT. The permeability is the interstitials' steady flux times a film's thickness, with 1 bar of each named gas on one side and no guest on the other. It assumes a dilute solution, surfaces in equilibrium with the gases, and that no compound of the guest forms, so under a reactive gas it's only a coefficient, to be scaled down to the guest's real activity. A relaxation volume is the defect's swelling of the crystal at a fixed shape: the rise in the cell's pressure times its volume, over the bulk modulus for an even scaling of the perfect crystal. A free crystal's can differ much where the crystal is anisotropic or its atoms shift under pressure, and a small one even in sign. The strain energy is roughly what the even swelling would release, and hasn't been taken off.", "known_errors": "The main method was set against measurements of B, C, N or O in metals, few of which are the metals of chips: 17 activation energies were off by 11% on average (0.16 eV, at worst 0.59, and 8 too high), and their changes between hosts by 43%, with the right sign in 26 of the 27 large ones; 14 diffusivities were off by 1.3 decades on average (at worst 2.8, and 2 too high). That missed our marks for the diffusivities. Any other quantity here is unchecked. In tests, a still finer mesh moved barriers by up to 0.04 eV (3%) in eight cases, harder datasets at 600 eV by up to 0.01 eV (1%) in six, and a self-consistent density by as much in five. The fine mesh's own correction can be 0.2 eV (about 10%), so the path that the coarse one chose may not be quite the lowest. The cell's size wasn't tested. Relaxation volumes come from the coarse mesh, and were up to 12% off for five interstitials, and probably about 20% for copper's vacancy, though one doubtful test gave 50%. A hop that seemed to lie well under the highest had only one single point, which can miss its top.", "host": {"name": "Ru", "structure": "hexagonal close-packed", "space_group": "P6_3/mmc (194)", "r²SCAN lattice constants, Å": [2.708, 2.708, 4.268], "r²SCAN bulk modulus, under a uniform stretch with no relaxation, GPa": 339, "supercell": "96 sites, about 11 Å or more from their images"}, "traps": "In r²SCAN, a vacancy binds this guest by 2.55 eV. Such traps lower the effective diffusivity, but not the steady permeation by interstitials.", "values": {"migration barrier along [0 0 1], eV": {"static": {"r²SCAN": 1.15, "r²SCAN+rVV10": 1.14, "PBEsol": 1.07, "RPBE": 0.99}, "with zero-point energies": {"r²SCAN": 1.12, "r²SCAN+rVV10": 1.11, "PBEsol": 1.04, "RPBE": 0.96}}, "migration barrier in all three dimensions, eV": {"static": {"r²SCAN": 1.45, "r²SCAN+rVV10": 1.45, "PBEsol": 1.4, "RPBE": 1.31}, "with zero-point energies": {"r²SCAN": 1.41, "r²SCAN+rVV10": 1.41, "PBEsol": 1.36, "RPBE": 1.27}}, "agreement": "r²SCAN, r²SCAN+rVV10, PBEsol and RPBE put the lowest static barrier from 0.99 to 1.15 eV, a spread of 14% of r²SCAN's value.", "diffusivity in the fastest direction": {"direction, in r²SCAN at 400 °C": "along [0 0 1]", "log₁₀ D, with D in m²/s": {"100 °C": {"r²SCAN": -21.9, "r²SCAN+rVV10": -21.9, "PBEsol": -20.9, "RPBE": -19.8}, "400 °C": {"r²SCAN": -15.0, "r²SCAN+rVV10": -15.0, "PBEsol": -14.5, "RPBE": -13.9}, "800 °C": {"r²SCAN": -11.8, "r²SCAN+rVV10": -11.8, "PBEsol": -11.5, "RPBE": -11.1}}, "activation energy at 400 °C, eV": {"r²SCAN": 1.14, "r²SCAN+rVV10": 1.14, "PBEsol": 1.07, "RPBE": 0.99}, "log₁₀ D₀ at 400 °C, with D₀ in m²/s": {"r²SCAN": -6.5, "r²SCAN+rVV10": -6.5, "PBEsol": -6.5, "RPBE": -6.5}}, "diffusivity in the slowest direction": {"direction, in r²SCAN at 400 °C": "within the (0 0 1) plane", "log₁₀ D, with D in m²/s": {"100 °C": {"r²SCAN": -25.7, "r²SCAN+rVV10": -25.7, "PBEsol": -24.9, "RPBE": -23.7}, "400 °C": {"r²SCAN": -17.0, "r²SCAN+rVV10": -17.0, "PBEsol": -16.6, "RPBE": -15.9}, "800 °C": {"r²SCAN": -13.0, "r²SCAN+rVV10": -13.0, "PBEsol": -12.7, "RPBE": -12.3}}, "activation energy at 400 °C, eV": {"r²SCAN": 1.44, "r²SCAN+rVV10": 1.45, "PBEsol": 1.39, "RPBE": 1.3}, "log₁₀ D₀ at 400 °C, with D₀ in m²/s": {"r²SCAN": -6.2, "r²SCAN+rVV10": -6.2, "PBEsol": -6.2, "RPBE": -6.2}}, "log₁₀ of the permeability in the fastest direction, in atoms m⁻¹ s⁻¹": {"under O₂": {"100 °C": {"r²SCAN": -14.0, "r²SCAN+rVV10": -13.4, "PBEsol": -14.3, "RPBE": -17.4}, "400 °C": {"r²SCAN": 0.1, "r²SCAN+rVV10": 0.4, "PBEsol": -0.1, "RPBE": -1.8}, "800 °C": {"r²SCAN": 6.7, "r²SCAN+rVV10": 6.8, "PBEsol": 6.6, "RPBE": 5.5}}, "under H₂O and H₂": {"100 °C": {"r²SCAN": -42.3, "r²SCAN+rVV10": -41.7, "PBEsol": -44.6, "RPBE": -44.2}, "400 °C": {"r²SCAN": -14.4, "r²SCAN+rVV10": -14.1, "PBEsol": -15.7, "RPBE": -15.5}, "800 °C": {"r²SCAN": -1.4, "r²SCAN+rVV10": -1.2, "PBEsol": -2.2, "RPBE": -2.1}}}}, "the lowest form, in r²SCAN": {"form": "The guest lies 1.49 Å from the nearest site, which is one of Ru.", "guest's nearest atoms' distances, Å": {"Ru": [1.88, 1.91, 1.91, 1.91]}, "guest's Bader charge, e": -0.96, "guest's Bader volume, Å³": 7.0, "quanta of the guest's vibrations, meV": [78, 78, 94], "relaxation volume, Å³": 11.1, "strain energy of the fixed cell, eV": 0.1, "atoms around the guest (x y z from it, Å)": "Ru 0.00 0.00 -1.88; Ru 1.52 -0.88 0.76; Ru -1.52 -0.88 0.76; Ru 0.00 1.75 0.76; Ru 0.00 0.00 2.80; Ru 2.71 -0.01 -1.52; Ru -2.71 -0.01 -1.52; Ru -1.35 2.35 -1.52; Ru 1.35 2.35 -1.52; Ru 1.36 -2.35 -1.52; Ru -1.36 -2.35 -1.52; Ru 2.71 1.56 0.64; Ru -2.71 1.56 0.64; Ru 0.00 -3.13 0.64"}, "the highest saddle for travel along [0 0 1], in r²SCAN": {"on a hop in which": "the guest moves 1.65 Å", "form": "The guest lies 1.56 Å from the nearest site, which is one of Ru.", "guest's nearest atoms' distances, Å": {"Ru": [1.84, 1.84, 1.84]}, "guest's Bader charge, e": -0.93, "guest's Bader volume, Å³": 7.1, "quanta of the guest's vibrations across the path, meV": [93, 93], "relaxation volume, Å³": 11.0, "strain energy of the fixed cell, eV": 0.1, "atoms around the guest (x y z from it, Å)": "Ru -1.60 -0.92 0.00; Ru 1.60 -0.92 0.00; Ru 0.00 1.84 0.00; Ru 0.00 -1.60 2.16; Ru -1.38 0.80 2.16; Ru 1.38 0.80 2.16; Ru 0.00 -1.60 -2.16; Ru -1.38 0.80 -2.16; Ru 1.38 0.80 -2.16; Ru -2.74 1.58 0.00; Ru 2.74 1.58 0.00; Ru 0.00 -3.16 0.00"}, "the highest saddle for travel in all three dimensions, in r²SCAN": {"on a hop in which": "the guest moves 1.62 Å", "form": "The guest lies 1.57 Å from the nearest site, which is one of Ru.", "guest's nearest atoms' distances, Å": {"Ru": [1.87, 1.87, 1.88]}, "guest's Bader charge, e": -0.98, "guest's Bader volume, Å³": 7.1, "quanta of the guest's vibrations across the path, meV": [84, 85], "relaxation volume, Å³": 11.2, "strain energy of the fixed cell, eV": 0.1, "atoms around the guest (x y z from it, Å)": "Ru -1.60 0.00 -0.97; Ru 1.60 0.00 -0.97; Ru 0.00 0.91 1.65; Ru 0.00 -2.32 -0.82; Ru -1.39 -1.51 1.37; Ru 1.39 -1.51 1.37; Ru 0.00 2.41 -0.80; Ru 0.00 0.82 -2.94; Ru -2.71 0.84 1.35; Ru 2.71 0.84 1.35"}, "path": {"about": "These hops can be repeated without end, with any steps between forms that differ by under 0.35 Å, which are taken to have no barrier and aren't listed. Energies here are r²SCAN's with the quicker settings, which can be 0.1 eV or more off, over form A, which is the lowest. A form with no energy wasn't fully relaxed in DFT, and its shape may be a learned potential's. A is in none of these hops, so the barrier includes their forms' height over it, and reaching them from A may cost more.", "forms": {"A": {"energy, eV": 0.0, "form": "The guest lies 1.49 Å from the nearest site, which is one of Ru.", "guest's nearest atoms' distances, Å": {"Ru": [1.88, 1.91, 1.91, 1.91]}}, "B": {"energy, eV": null, "form": "The guest lies 1.76 Å from the nearest site, which is one of Ru.", "guest's nearest atoms' distances, Å": {"Ru": [1.98, 1.98, 1.98, 2.15, 2.15, 2.15]}}}, "hops": [{"from": "B", "to": "B", "in which": "the guest moves 1.65 Å", "top, eV": 1.21}]}, "run_times": ["a perfect crystal, relaxed in r²SCAN in VASP, 3 runs (2 atoms): 57 to 216 s each on 32 vCPUs (AMD EPYC, Intel Xeon).", "a perfect crystal, relaxed in PBEsol in VASP, 2 runs (2 atoms): 61 to 92 s each on 32 vCPUs (AMD EPYC).", "a perfect crystal, relaxed in RPBE in VASP, 2 runs (2 atoms): 104 to 131 s each on 32 vCPUs (AMD EPYC).", "a perfect crystal, relaxed in r²SCAN+rVV10 in VASP, 2 runs (2 atoms): 146 to 169 s each on 32 vCPUs (AMD EPYC, Intel Xeon).", "a reference gas, relaxed in r²SCAN in VASP, with its vibrations, 3 runs (2 to 3 atoms): 197 to 478 s each on 16 vCPUs (AMD EPYC).", "a reference gas, relaxed in PBEsol in VASP, with its vibrations, 3 runs (2 to 3 atoms): 195 to 297 s each on 16 vCPUs (AMD EPYC, Intel Xeon).", "a reference gas, relaxed in RPBE in VASP, with its vibrations, 3 runs (2 to 3 atoms): 90 to 297 s each on 16 vCPUs (AMD EPYC, Intel Xeon).", "a reference gas, relaxed in r²SCAN+rVV10 in VASP, with its vibrations, 3 runs (2 to 3 atoms): 550 to 1,077 s each on 16 vCPUs (AMD EPYC).", "single points in r²SCAN and r²SCAN+rVV10 in VASP, with Bader charges by critic2, and r²SCAN's levels on the fine mesh, 4 runs (96 to 97 atoms): 4,371 to 12,012 s each on 32 vCPUs (AMD EPYC).", "a PBEsol single point in VASP, on the coarse mesh, 4 runs (96 to 97 atoms): 1,315 to 3,313 s each on 16 vCPUs (AMD EPYC, Intel Xeon).", "a RPBE single point in VASP, on the coarse mesh, 4 runs (96 to 97 atoms): 2,048 to 2,793 s each on 16 vCPUs (AMD EPYC).", "a search for forms and paths with the learned potential PET-OMat-S 1.0, which only proposes structures (97 atoms): 599 s on 8 vCPUs (AMD EPYC).", "a search for forms and paths with the learned potential PET-MAD-S 1.6, which only proposes structures (97 atoms): 989 s on 8 vCPUs (AMD EPYC).", "the choice of the next runs, with any further paths from the learned potential PET-OMat-S 1.0, 3 runs: 2 to 3 s each on 4 vCPUs (AMD EPYC).", "a r²SCAN single point in VASP, to screen a proposed structure, 6 runs (97 atoms): 1,185 to 1,644 s each on 16 vCPUs (AMD EPYC, Intel Xeon).", "a r²SCAN relaxation in VASP, with the guest's force constants (97 atoms): 3,136 s on 32 vCPUs (AMD EPYC).", "a r²SCAN search for a saddle in VASP, with the guest's force constants and a descent to its ends, 2 runs (97 atoms): 7,456 to 7,690 s each on 32 vCPUs (AMD EPYC).", "PBEsol single points in VASP, with and without spin, 2 runs (97 atoms): 3,122 to 3,431 s each on 16 vCPUs (AMD EPYC)."]}